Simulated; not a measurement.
{"material": "P-4m2 AlInP₂(112) [zincblende (110)] on P4₂/mnm SnO₂(100)", "family": "junctions of semiconductors and insulators", "design": {"substrate": "SnO2", "film": "AlInP2", "fit": 1}, "method": "One abrupt interface between two stoichiometric slabs in vacuum, at 0 K, with the film strained to the substrate. Indices are on the axes of each space group's standard setting. Each crystal was relaxed beforehand in r²SCAN+rVV10 in VASP. The learned potential PET-MAD ranked its faces and endings, and with D3 chose the arrangement, and but for magnetic metals and some other magnets set the film's thinning and inner displacements and each slab's far face, which DFT holds as they are. r²SCAN+rVV10 in our DFT code (PAW, 480 eV, dipole correction) relaxed up to 6 Å on each side of the interface, and the same atoms of each slab alone, for up to three pairs of endings. The values are those of the pair with the highest work of separation less the cost of its two cuts, which is the potential's less what the bare slabs gain in DFT. Band edges are those of the unstrained bulk crystals in HSE06, plus any spin–orbit shift from r²SCAN in VASP, lined up by the atoms' potentials in each slab's middle, and followed to the interface along any field there.", "check_against_measurements": {"summary": "The valence offsets were compared with published measurements on 103 pairs, whatever face was measured, and the conduction offsets on 40, many of them derived from measured gaps. They were 0.91 and 0.93 eV off (root mean square). Half of the valence offsets were within 0.38 eV, but 19 missed by over 1 eV, and the worst by 3.9 eV. Sorted afterwards, those with a face that is said to be made neutral by a partly filled plane, or with a warning of a field, did no better than predicting no change, and those with a gap of over 6 eV were about 1.2 eV off. The work and the dipole are unchecked. About a fifth of the library was added after this comparison: most of its magnets, ordered alloys and semimetals, every crystal of over 24 atoms, and those with Pr, Nd or a noble gas.", "properties": {"valence offset": {"bar": "missed, with a mean error in a change of 0.92 eV, against a bar of 0.35 and 1.76 for predicting no change", "least_change_taken_as_resolved": "0.95 eV"}, "conduction offset": {"bar": "missed, with a mean error in a change of 0.70 eV, against a bar of 0.35 and 1.42 for predicting no change", "least_change_taken_as_resolved": "0.95 eV"}}}, "warnings": ["AlInP₂ is a small ordered cell, which stands for a crystal whose mixed atoms are usually disordered. Its gap and band edges may differ from a random one's by a few tenths of an eV.", "Nothing tests how far the two crystals would react in time, or whether this interface could be grown. Other faces, endings or oxygen contents can give very different values."], "caution": "Some of these results are doubtful; see the notes after them.", "substrate": {"formula": "SnO2", "space_group": "P4_2/mnm", "lattice_lengths_A": [4.752, 4.752, 3.205], "face": "(100)", "cells_in_the_ending": 1, "outer_planes_before_relaxing": "O, Sn at 0.9 Å, O at 1.8 Å, O at 2.4 Å", "on_the_relaxed_bare_face": "each element's outermost atom lies at a depth of 0.0 Å for O and 1.0 Å for Sn", "hse06_gap_eV": 2.85, "r2scan_rvv10_gap_without_spin_orbit_coupling_eV": 1.75, "spin_orbit_coupling_included": true, "bare_ionisation_energy_eV": 9.28, "bare_electron_affinity_eV": 6.43}, "film": {"formula": "AlInP2", "space_group": "P-4m2", "lattice_lengths_A": [4.0, 4.0, 5.688], "face": "(112)", "cells_in_the_ending": 1, "outer_planes_before_relaxing": "AlInP₂, AlInP₂ at 2.1 Å", "on_the_relaxed_bare_face": "each element's outermost atom lies at a depth of 0.0 Å for P, 0.7 Å for In and 0.8 Å for Al", "note": "The lattice lengths are the unstrained crystal's, and the bare levels the strained film's.", "hse06_gap_eV": 2.19, "r2scan_rvv10_gap_without_spin_orbit_coupling_eV": 1.84, "spin_orbit_coupling_included": true, "bare_ionisation_energy_eV": 5.85, "bare_electron_affinity_eV": 3.67}, "fit": "1 cell of AlInP₂(112) on 3 of SnO₂(100), with [1-10] along [01-1], in 45.7 Å² and 108 atoms; the film is strained by +2.8% and −2.1% in the plane and −0.3% along its normal", "values": {"valence_offset_eV": 2.88, "conduction_offset_eV": 2.21, "work_of_separation_J_per_m2": 1.26, "shortest_distance_across_A": 1.68, "interface_dipole_eV": -0.55, "alignment": "a broken gap (type III), with the lower conduction edge in SnO₂ and the higher valence edge in AlInP₂"}, "standard_errors": {"valence_offset_eV": 0.2, "conduction_offset_eV": 0.2, "interface_dipole_eV": 0.2}, "definitions": {"valence_offset_eV": "The film's valence edge less the substrate's.", "conduction_offset_eV": "The film's conduction edge less the substrate's.", "work_of_separation_J_per_m2": "The energy to part the interface into two relaxed slabs, with the film still strained.", "shortest_distance_across_A": "The shortest distance between an atom of the substrate and one of the film.", "interface_dipole_eV": "How far joining raises the film's levels against the substrate's, from where a common vacuum level puts them.", "standard_errors": "Rough allowances for tied endings, a field in a slab, charge in r²SCAN's bands or a semimetal's gap on the k-mesh. They aren't statistical, and leave out the method's own error."}, "search": ["the learned potential PET-MAD, with D3's dispersion, relaxed 32 placings, and has a work of separation of 1.30 J/m² for this one", "SnO₂ ends, before relaxing and in one cell of its face, in O, Sn at 0.9 Å, O at 1.8 Å, O at 2.4 Å", "AlInP₂ ends, before relaxing and in one cell of its face, in AlInP₂, AlInP₂ at 2.1 Å", "AlInP₂'s indices are on its ordered cell's axes, and its (112) is the (110) face of its parent zincblende"], "other_endings": [], "bonding": "shortest distance across 1.68 Å (P–O, the film's atom first); contacts within 1.17 times their covalent radii and 0.7 Å of both atoms' shortest: P–O 2.2 per nm² at 1.68 Å, Al–O 2.2 per nm² at 1.81 Å, In–O 2.2 per nm² at 2.16 Å", "structure": {"cell_A": [[3.205, 4.752, 0.0], [-6.41, 4.752, 0.0], [0.0, 0.0, 50.4]], "symbols": "O Sn O O Sn O O Sn O O Sn O O Sn O O Sn O O Sn O O Sn O O Sn O O Sn O O Sn O O Sn O O Sn O O Sn O O Sn O O Sn O O Sn O O Sn O O Sn O O Sn O O Sn O O Sn O O Sn O O Sn O P In Al P P In Al P P In Al P P In Al P P In Al P P In Al P P In Al P P In Al P P In Al P", "substrate_atoms": 72, "positions_from_the_learned_potential_A": [[-3.21, 6.48, 6.9], [-1.6, 7.07, 7.94], [-3.2, 8.18, 8.8], [-1.6, 5.72, 9.45], [-3.21, 4.76, 10.34], [-4.81, 3.82, 11.25], [-3.2, 6.2, 11.8], [-1.6, 7.13, 12.71], [-3.2, 8.05, 13.63], [-1.6, 5.68, 14.16], [-3.2, 4.75, 15.09], [-4.81, 3.83, 16.01], [-3.2, 6.2, 16.54], [-1.6, 7.13, 17.46], [-3.2, 8.05, 18.39], [-1.6, 5.68, 18.91], [-3.2, 4.75, 19.84], [-4.8, 3.87, 20.79], [-3.22, 6.21, 21.31], [-1.62, 7.17, 22.17], [-3.17, 8.04, 23.24], [-1.54, 5.65, 23.54], [-3.15, 4.79, 24.39], [-4.28, 3.88, 25.85], [-0.0, 1.73, 6.9], [-4.81, 7.07, 7.94], [0.0, 3.43, 8.8], [-4.81, 5.72, 9.45], [-0.0, 0.01, 10.34], [1.6, 3.82, 11.25], [0.0, 1.45, 11.8], [1.6, 2.38, 12.71], [0.0, 3.3, 13.63], [-4.81, 5.68, 14.16], [0.0, 0.0, 15.09], [1.6, 3.83, 16.01], [-0.0, 1.45, 16.54], [1.6, 2.38, 17.46], [0.0, 3.3, 18.39], [-4.81, 5.68, 18.91], [0.0, 0.0, 19.84], [1.6, 3.87, 20.83], [0.04, 1.43, 21.33], [1.62, 2.4, 22.26], [-0.07, 3.23, 23.19], [-4.74, 5.75, 23.77], [3.11, 4.71, 24.86], [1.23, 3.64, 25.68], [-0.0, 6.48, 6.9], [-1.6, 2.32, 7.94], [-3.2, 3.43, 8.8], [1.6, 5.72, 9.45], [-0.0, 4.76, 10.34], [-1.6, 3.82, 11.25], [0.0, 6.2, 11.8], [-1.6, 2.38, 12.71], [-3.2, 3.3, 13.63], [1.6, 5.68, 14.16], [-0.0, 4.75, 15.09], [-1.6, 3.83, 16.01], [0.0, 6.2, 16.54], [-1.6, 2.38, 17.46], [-3.2, 3.3, 18.39], [1.6, 5.68, 18.91], [-0.0, 4.75, 19.84], [-1.6, 3.84, 20.8], [-0.02, 6.23, 21.27], [-1.6, 2.31, 22.17], [-3.18, 3.22, 23.19], [1.53, 5.67, 23.72], [-0.01, 4.71, 24.55], [-1.62, 4.74, 25.82], [-1.48, 2.12, 43.5], [0.88, 1.72, 42.82], [-2.4, 4.12, 42.77], [-4.64, 4.19, 43.34], [-1.46, 5.7, 41.32], [1.06, 5.63, 41.35], [-2.15, 8.01, 41.29], [1.91, 3.23, 41.12], [-4.65, 4.51, 39.34], [-2.12, 4.41, 39.22], [1.05, 2.06, 39.2], [-1.31, 1.99, 39.18], [1.77, 3.34, 37.33], [-2.12, 7.99, 37.25], [1.07, 5.64, 37.23], [-1.29, 5.58, 37.15], [-1.42, 2.14, 35.33], [1.09, 2.05, 35.25], [-2.12, 4.44, 35.23], [-4.48, 4.39, 35.15], [-1.42, 5.7, 33.33], [1.1, 5.6, 33.25], [-2.12, 8.0, 33.23], [1.93, 3.19, 33.16], [-4.65, 4.48, 31.3], [-2.13, 4.41, 31.26], [1.11, 2.04, 31.23], [-1.24, 2.03, 31.2], [1.76, 3.3, 29.32], [-2.15, 7.97, 29.17], [1.15, 5.62, 29.29], [-1.19, 5.61, 29.25], [-1.68, 1.94, 27.28], [0.81, 2.2, 27.19], [-1.96, 4.23, 27.51], [-4.27, 4.65, 27.32]], "relaxed_positions_A": [[-3.21, 6.48, 6.9], [-1.6, 7.07, 7.94], [-3.2, 8.18, 8.8], [-1.6, 5.72, 9.45], [-3.21, 4.76, 10.34], [-4.81, 3.82, 11.25], [-3.2, 6.2, 11.8], [-1.6, 7.13, 12.71], [-3.2, 8.05, 13.63], [-1.6, 5.68, 14.16], [-3.2, 4.75, 15.09], [-4.81, 3.83, 16.01], [-3.2, 6.2, 16.54], [-1.6, 7.13, 17.46], [-3.2, 8.05, 18.39], [-1.6, 5.68, 18.91], [-3.2, 4.75, 19.84], [-4.81, 3.84, 20.75], [-3.22, 6.21, 21.29], [-1.62, 7.16, 22.17], [-3.17, 8.06, 23.19], [-1.55, 5.67, 23.55], [-3.16, 4.79, 24.41], [-4.32, 3.85, 25.81], [-0.0, 1.73, 6.9], [-4.81, 7.07, 7.94], [0.0, 3.43, 8.8], [-4.81, 5.72, 9.45], [-0.0, 0.01, 10.34], [1.6, 3.82, 11.25], [0.0, 1.45, 11.8], [1.6, 2.38, 12.71], [0.0, 3.3, 13.63], [-4.81, 5.68, 14.16], [0.0, 0.0, 15.09], [1.6, 3.83, 16.01], [0.0, 1.45, 16.54], [1.6, 2.38, 17.46], [0.0, 3.3, 18.39], [-4.81, 5.68, 18.91], [0.0, 0.0, 19.84], [1.6, 3.85, 20.8], [0.03, 1.43, 21.32], [1.61, 2.4, 22.27], [-0.06, 3.27, 23.16], [-4.74, 5.77, 23.77], [3.1, 4.66, 24.86], [1.24, 3.61, 25.64], [-0.0, 6.48, 6.9], [-1.6, 2.32, 7.94], [-3.2, 3.43, 8.8], [1.6, 5.72, 9.45], [-0.0, 4.76, 10.34], [-1.6, 3.82, 11.25], [0.0, 6.2, 11.8], [-1.6, 2.38, 12.71], [-3.2, 3.3, 13.63], [1.6, 5.68, 14.16], [0.0, 4.75, 15.09], [-1.6, 3.83, 16.01], [0.0, 6.2, 16.54], [-1.6, 2.38, 17.46], [-3.2, 3.3, 18.39], [1.6, 5.68, 18.91], [0.0, 4.75, 19.84], [-1.6, 3.82, 20.77], [-0.01, 6.23, 21.25], [-1.6, 2.31, 22.19], [-3.19, 3.26, 23.15], [1.54, 5.68, 23.72], [-0.0, 4.73, 24.57], [-1.62, 4.71, 25.82], [-1.48, 2.11, 43.51], [0.88, 1.71, 42.83], [-2.4, 4.11, 42.78], [-4.64, 4.18, 43.35], [-1.46, 5.69, 41.33], [1.06, 5.63, 41.36], [-2.15, 8.0, 41.29], [1.91, 3.22, 41.13], [-4.65, 4.5, 39.35], [-2.13, 4.4, 39.23], [1.05, 2.06, 39.21], [-1.32, 1.98, 39.19], [1.77, 3.33, 37.34], [-2.12, 7.98, 37.26], [1.07, 5.63, 37.24], [-1.29, 5.57, 37.16], [-1.43, 2.13, 35.34], [1.09, 2.04, 35.26], [-2.13, 4.44, 35.24], [-4.49, 4.38, 35.16], [-1.42, 5.69, 33.34], [1.1, 5.6, 33.26], [-2.12, 7.99, 33.24], [1.93, 3.18, 33.16], [-4.65, 4.47, 31.3], [-2.13, 4.41, 31.27], [1.1, 2.04, 31.25], [-1.25, 2.02, 31.2], [1.74, 3.29, 29.32], [-2.16, 7.96, 29.18], [1.15, 5.61, 29.28], [-1.2, 5.59, 29.23], [-1.69, 1.91, 27.23], [0.81, 2.18, 27.2], [-1.98, 4.2, 27.52], [-4.29, 4.63, 27.3]], "largest_force_eV_per_A": 0.035}, "notes_on_the_results": {"warnings": ["In r²SCAN's narrower gaps the two crystals' bands overlap, so charge that passes between them may make the offsets too small."]}, "run_times": ["structure search with the learned potential PET-MAD and D3 (108 atoms): 201 s on 16 vCPUs (AMD EPYC).", "r²SCAN+rVV10 potentials and edges of a bulk crystal in our DFT code, 2 runs (4 to 6 atoms): 5 to 6 s each on 16 vCPUs (AMD EPYC, Intel Xeon).", "HSE06 band edges of a bulk crystal in our DFT code, 2 runs (4 to 6 atoms): 5 to 7 s each on 16 vCPUs (AMD EPYC).", "r²SCAN+rVV10 relaxation of a slab in our DFT code, 3 runs (36 to 108 atoms): 25 to 148 s each on 16 vCPUs (AMD EPYC).", "r²SCAN+rVV10 single point of a slab in our DFT code, 3 runs (36 to 108 atoms): 24 to 245 s each on 16 vCPUs (AMD EPYC)."]}